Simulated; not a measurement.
{"reaction": "SiCl(CH3)3 + SiF(OSiH3)3 → SiF(CH3)3 + SiCl(OSiH3)3", "site": "SiF(OSiH3)3 stands for a fluoride. The surface is silica.", "what": "Exchange. It breaks Si–Cl and Si–F, and makes Si–F and Si–Cl.", "about": "In area-selective deposition, unwanted growth often starts at a few sites or flaws of the surface that should stay bare. This is one first reaction at such a site, of a precursor, a fragment of one, an inhibitor, a co-reactant or a by-product. The second reactant is a small molecule that stands for one site of a surface, and its other groups only cap the bonds that would go on into the solid. It's free in the gas, so it lacks the solid's stiffness, crowding and neighbouring sites, and a cap that bends round and binds can set a value or a trend. Each molecule is taken as a monomer, though some dimerise, as many of Al's do. The entropies and rates are those of two free molecules, so they don't give a chance of sticking to a surface. The reaction was listed by rule, so the same pair may react faster in another way, and its molecules may never have been made. A complex may be held by a cap, and needn't be the lowest. Formulas show which atoms were joined at the start, and no multiple bonds.", "method": {"program": "PySCF 2.15.1, in Gaussian basis sets with density fitting. Elements beyond Kr have scalar-relativistic core potentials, and lighter ones no relativity.", "search": "The learned potential OrbMol-v2 searched each molecule's shapes, conformers and spins. It sought the path from random guesses with the bonds half made, and by drawing the free molecules together, and followed each saddle down on both sides. Isomers of one complex are taken to interconvert freely.", "structures": "The lowest few forms of each molecule and the lowest path's saddles were relaxed in ωB97X-D3(BJ), in def2-TZVP with def2-SVP on C and H. So were that path's intermediates, and the reactants' complex and the deepest one where the potential binds them by over 34 kJ/mol, in one whole spin. That functional also gave the harmonic vibrations (by finite differences), the dipoles, the Mayer bond orders and the Hirshfeld charges, whose free atoms are spherical, spin-restricted Hartree–Fock ones.", "energies": "Single points on those structures in def2-TZVPD, with no counterpoise correction. ωB97M-V is the main method, and each molecule has the spin that is lowest in it. Open shells are unrestricted, and so is a singlet saddle, pair's complex or molecule with a partly filled d shell, where ωB97X-D3(BJ) finds that lower. Those states were tested for stability only in that functional, from which the others start. The d⁰ molecules of Cr, Ru and Os were tested too, unless a doubt says otherwise, but are taken as open shells only where all four functionals prefer that by 8 kJ/mol or more, since exact exchange favours it. Other singlet molecules are restricted and untested. r²SCAN has no exact exchange, and usually puts barriers too low. Spin–orbit coupling is left out, but for the levels of free O, OH and halogen atoms, which are from separate first-order PBE0 runs in our DFT code.", "CCSD(T)": "On restricted Hartree–Fock orbitals with a frozen core, in def2-TZVPP, plus MP2's change on going to def2-QZVPP. It isn't extrapolated to a complete basis. Transition metals' outer s and p shells, and the d shells of Ga to Br and In to I, are correlated in these valence bases with no counterpoise correction, which overbinds their saddles and complexes (by up to 26 kJ/mol, or 39%, in a few tests in MP2).", "thermal_terms": "Ideal gases at 1 bar, of rigid rotors with unscaled harmonic vibrations, each in one conformer. The entropy of modes under about 100 cm⁻¹ is damped by Grimme's formula. All the methods share these terms.", "rates": "Transition-state theory from the free reactants over each saddle, with Eckart's tunnelling. That is in series with their meeting, as hard spheres 5 Å across, and with the products' parting, by detailed balance with such a meeting (or for a single product, with its falling apart at kT/h). They're forward rates, in the limit of high pressure, with any complex in a steady state. An error of 10 kJ/mol changes one eightfold at 300 °C. The shared entropies' error can be tenfold too, and isn't in the spread."}, "known_errors": ["Against measurements on small molecules, ωB97M-V missed three of our five marks. Its reaction enthalpies are off by 7 kJ/mol on average (8%) in 27 cases with no transition metal, which passed, and by 20 (24%) in 14 with one, which missed. Its 16 rates of abstraction are off threefold on average, which passed. Its 12 other rates are off twentyfold, and their changes between like cases by 106%, which missed. The worst are its only two of transition metals: Ti(NMe2)4 with NH3 is ten million times too slow, for no known reason, and Fe(CO)4 with H2, which changes spin, 20,000 times too fast. Its 20 activation energies are off by 7 kJ/mol (42%), which missed. In that order CCSD(T), which lacks that Ti case, is off by 6%, 16%, elevenfold, eightfold and 21%. Four more cases have no calculated rate. Nearly all the rates are of silanes and germanes, and none is of Mo, W, Ru, Rh or Ir, nor of an exchange between centres, a silylation, an addition to an oxo or a transfer of O.", "In 47 random cases with a rate, most of them small, a separate search from other random starts gave one over ten times higher in 1 (2%), by 300,000 times, and over ten times lower in 2.", "DFT refines only the potential's lowest saddle for a stage, unless that fails. ", "No site's model was checked against a measurement on a surface. So a small difference between two sites may be chance."], "molecules": {"SiCl(CH3)3": {"spin": "singlet", "reacting_bonds": ["Si–Cl 2.08 Å, order 1.09"], "charges_e": ["Si +0.39"], "dipole_D": 2.32, "symmetry_number": 3}, "SiF(OSiH3)3": {"spin": "singlet", "reacting_bonds": ["Si–F 1.58 Å, order 1.22"], "charges_e": ["Si +0.63"], "dipole_D": 2.32, "symmetry_number": 3}, "SiF(CH3)3": {"spin": "singlet", "reacting_bonds": ["Si–F 1.62 Å, order 1.07"], "charges_e": ["Si +0.45"], "dipole_D": 1.9, "symmetry_number": 3}, "SiCl(OSiH3)3": {"spin": "singlet", "reacting_bonds": ["Si–Cl 2.06 Å, order 1.12"], "charges_e": ["Si +0.57"], "dipole_D": 0.12, "symmetry_number": 3}}, "reaction_enthalpy_at_298_K_kJ_mol": {"ωB97M-V": 11.5, "PW6B95-D3(BJ)": 13.0, "PBE0-D3(BJ)": 13.0, "r²SCAN-D4": 11.2, "CCSD(T)": 12.8, "range": "1.8 kJ/mol, 15% of their mean size", "signs": "agree"}, "of_which_zero_point_kJ_mol": -2.0, "reaction_entropy_at_298_K_J_mol_K": 10.3, "ωB97M-V_reaction_free_energy_at_1_bar_kJ_mol": {"100 °C": 8.1, "200 °C": 7.7, "300 °C": 7.5, "400 °C": 7.3}, "paths": [{"whole_spin": "singlet", "tries": 200, "path": "The lowest found. A lower one may exist.", "stages": [{"saddle_between": "the reactants' complex and the products' complex, by descents in DFT", "imaginary_mode_cm-1": "80i", "enthalpy_over_the_free_reactants_at_298_K_kJ_mol": {"ωB97M-V": 142.1, "PW6B95-D3(BJ)": 142.5, "PBE0-D3(BJ)": 152.7, "r²SCAN-D4": 151.4, "range": "10.6 kJ/mol, 7% of their mean size", "signs": "agree"}, "of_which_zero_point_kJ_mol": 5.6, "entropy_at_298_K_J_mol_K": -197.9, "parting": ["Si–Cl 2.74 Å, order 0.32", "Si–F 1.72 Å, order 0.70"], "forming": ["Si–F 1.84 Å, order 0.52", "Si–Cl 2.79 Å, order 0.27"], "charge_on_the_first_reactants_atoms_e": 0.02, "structure_Å": "C 0.00 0.00 0.00; H 0.13 1.09 -0.07; H -0.64 -0.32 -0.84; H 0.97 -0.51 -0.11; Si -0.82 -0.43 1.60; C 0.09 -1.02 3.11; H 0.30 -0.16 3.76; H -0.54 -1.72 3.67; H 1.02 -1.54 2.85; C -1.83 1.05 2.12; H -1.15 1.88 2.37; H -2.44 0.84 3.02; H -2.50 1.39 1.32; Cl -0.23 -2.97 0.74; F -2.37 -1.38 1.34; Si -2.99 -2.97 1.14; O -2.55 -3.93 2.34; Si -1.36 -5.01 2.75; H -0.25 -4.34 3.46; H -2.03 -5.93 3.71; H -0.91 -5.80 1.59; O -4.52 -2.55 1.47; Si -5.41 -2.65 2.86; H -4.67 -2.01 3.98; H -5.71 -4.06 3.19; H -6.68 -1.91 2.62; O -2.98 -3.40 -0.39; Si -2.00 -3.84 -1.65; H -2.95 -4.25 -2.72; H -1.14 -5.00 -1.31; H -1.22 -2.68 -2.15"}]}], "rates": {"°C": [100, 200, 300, 400], "log10_rate_constant_cm3_per_molecule_and_s": {"ωB97M-V": [-36.6, -32.2, -29.3, -27.2], "PW6B95-D3(BJ)": [-36.7, -32.3, -29.4, -27.3], "PBE0-D3(BJ)": [-38.1, -33.4, -30.3, -28.1], "r²SCAN-D4": [-37.9, -33.3, -30.2, -28.0], "range": [1.5, 1.2, 1.0, 0.9]}, "ωB97M-V_log10_chance_per_collision": [-27.1, -22.7, -19.8, -17.8], "ωB97M-V_limited_at_300_°C_by": "a saddle", "ωB97M-V_tunnelling_factor_at_the_highest_saddle": [1.0, 1.0, 1.0, 1.0]}, "run_times": ["search over shapes, conformers and spins, with the learned potential OrbMol-v2, 4 runs (14 to 17 atoms): 20 to 50 s each on 4 vCPUs (AMD EPYC, Intel Xeon).", "ωB97X-D3(BJ) relaxations and vibrations, and single points in four functionals, in PySCF, 2 runs (14 atoms): 220 to 279 s each on 8 vCPUs (Intel Xeon).", "ωB97X-D3(BJ) relaxations and vibrations, and single points in four functionals, in PySCF, 2 runs (17 atoms): 846 to 857 s each on 16 vCPUs (AMD EPYC).", "search for a reaction's path, with the learned potential OrbMol-v2, 2 runs (31 atoms): 1,225 to 1,451 s each on 16 vCPUs (AMD EPYC).", "ωB97X-D3(BJ) saddle search and vibrations, and single points in four functionals, in PySCF (31 atoms): 9,211 s on 32 vCPUs (AMD EPYC).", "CCSD(T) in a triple-zeta basis, and MP2 in that and a quadruple-zeta one, in PySCF (14 atoms): 504 s on 16 vCPUs (AMD EPYC).", "CCSD(T) in a triple-zeta basis, and MP2 in that and a quadruple-zeta one, in PySCF, 2 runs (17 atoms): 2,468 to 2,596 s each on 32 vCPUs (AMD EPYC).", "CCSD(T) in a triple-zeta basis, and MP2 in that and a quadruple-zeta one, in PySCF (14 atoms): 721 s on 8 vCPUs (AMD EPYC)."]}